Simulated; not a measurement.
{"series": "OH replaced by X (3.0 per nm², or 4/3 for each (1×1) cell of the unreconstructed face), on hydroxylated monoclinic ZrO₂(-111), with 4.5 bridging OH per nm²", "what_changes": "the halogen X", "about": "These values are gathered from the members' own records, and the series may have further members that aren't given here. A pair of members is compared in the methods that have both. The methods disagree on it if two put it in opposite orders, each by more than any stated margin, and it's otherwise too close to tell if one is within that margin. Signs are counted likewise. A percentage is null where the mean size is within the margin. Agreement between methods doesn't show that they're right.", "quantities": [{"quantity": "the mean energy of OH(surface) + HX(g) → X(surface) + H₂O(g), in eV", "methods_and_checks": ["r²SCAN+rVV10, on the lowest structures that a search on learned potentials and DFT's relaxations found. A mean or a change counts from the starting surface. RPBE, rev-vdW-DF2 and HSE06 are single points on the r²SCAN+rVV10 structures and lattice, and of those only rev-vdW-DF2 has dispersion. The cell keeps the untreated lattice, so a modified layer can be strained. Energies have no zero-point, thermal or spin–orbit terms, and none is a barrier. These values haven't been checked against measurements."], "members": [{"member": "F", "note": "The added atoms lie on the surface, and break none of its back bonds.", "r²SCAN+rVV10": -0.53, "RPBE": -0.58, "rev-vdW-DF2": -0.49, "HSE06": -0.54}, {"member": "Cl", "note": "The added atoms lie on the surface, and break none of its back bonds.", "r²SCAN+rVV10": -0.49, "RPBE": -0.38, "rev-vdW-DF2": -0.44, "HSE06": -0.49}, {"member": "Br", "note": "The added atoms lie on the surface, and break none of its back bonds.", "r²SCAN+rVV10": -0.55, "RPBE": -0.4, "rev-vdW-DF2": -0.48, "HSE06": -0.54}], "agreement": {"margin": 0.03, "all methods": {"on_each_member's_sign": {"agree": 3, "disagree": 0}, "on_each_pair's_order": {"agree": 1, "disagree": 0, "too_close_to_tell": 2}}, "RPBE against r²SCAN+rVV10": {"on_each_member's_sign": {"agree": 3, "disagree": 0}, "on_each_pair's_order": {"agree": 1, "disagree": 0, "too_close_to_tell": 2}, "mean_difference": 0.07, "mean_absolute_difference_as_percent_of_the_mean_size": 19.7, "mean_absolute_difference_in_changes_between_members_as_percent_of_their_mean_size": 333.3}, "rev-vdW-DF2 against r²SCAN+rVV10": {"on_each_member's_sign": {"agree": 3, "disagree": 0}, "on_each_pair's_order": {"agree": 2, "disagree": 0, "too_close_to_tell": 1}, "mean_difference": 0.0533, "mean_absolute_difference_as_percent_of_the_mean_size": 10.2, "mean_absolute_difference_in_changes_between_members_as_percent_of_their_mean_size": 50.0}, "HSE06 against r²SCAN+rVV10": {"on_each_member's_sign": {"agree": 3, "disagree": 0}, "on_each_pair's_order": {"agree": 2, "disagree": 0, "too_close_to_tell": 1}, "mean_difference": 0.0, "mean_absolute_difference_as_percent_of_the_mean_size": 1.3, "mean_absolute_difference_in_changes_between_members_as_percent_of_their_mean_size": 33.3}}}, {"quantity": "the rise of the vacuum level over the slab's inside, in eV", "methods_and_checks": ["r²SCAN+rVV10, on the lowest structures that a search on learned potentials and DFT's relaxations found. A mean or a change counts from the starting surface. RPBE, rev-vdW-DF2 and HSE06 are single points on the r²SCAN+rVV10 structures and lattice, and of those only rev-vdW-DF2 has dispersion. The cell keeps the untreated lattice, so a modified layer can be strained. Energies have no zero-point, thermal or spin–orbit terms, and none is a barrier. These values haven't been checked against measurements."], "members": [{"member": "F", "r²SCAN+rVV10": 0.4, "RPBE": 0.4, "rev-vdW-DF2": 0.4, "HSE06": 0.41}, {"member": "Cl", "r²SCAN+rVV10": 1.06, "RPBE": 1.07, "rev-vdW-DF2": 1.01, "HSE06": 1.08}, {"member": "Br", "r²SCAN+rVV10": 1.25, "RPBE": 1.23, "rev-vdW-DF2": 1.16, "HSE06": 1.26}], "agreement": {"margin": 0.03, "all methods": {"on_each_member's_sign": {"agree": 3, "disagree": 0}, "on_each_pair's_order": {"agree": 3, "disagree": 0}}, "RPBE against r²SCAN+rVV10": {"on_each_member's_sign": {"agree": 3, "disagree": 0}, "on_each_pair's_order": {"agree": 3, "disagree": 0}, "mean_difference": -0.00333, "mean_absolute_difference_as_percent_of_the_mean_size": 1.1, "mean_absolute_difference_in_changes_between_members_as_percent_of_their_mean_size": 3.5}, "rev-vdW-DF2 against r²SCAN+rVV10": {"on_each_member's_sign": {"agree": 3, "disagree": 0}, "on_each_pair's_order": {"agree": 3, "disagree": 0}, "mean_difference": -0.0467, "mean_absolute_difference_as_percent_of_the_mean_size": 5.2, "mean_absolute_difference_in_changes_between_members_as_percent_of_their_mean_size": 10.6}, "HSE06 against r²SCAN+rVV10": {"on_each_member's_sign": {"agree": 3, "disagree": 0}, "on_each_pair's_order": {"agree": 3, "disagree": 0}, "mean_difference": 0.0133, "mean_absolute_difference_as_percent_of_the_mean_size": 1.5, "mean_absolute_difference_in_changes_between_members_as_percent_of_their_mean_size": 1.2}}}]}